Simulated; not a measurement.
{"formula": "CuCo4AlSe8", "space_group": "F-43m", "property": "lattice thermal conductivity", "of": {"temperature_K": 600}, "method": {"name": "the phonons' Boltzmann equation with three-phonon, four-phonon and isotope scattering, and wave-like tunnelling between branches, on forces from r²SCAN", "program": "The DFT code, phono3py 4.13 and FourPhonon 1.3, with our own scripts for the force constants", "known_error": "In our test of r²SCAN near 300 K on 44 crystals that are bonded in three dimensions, it lay typically 13% above single crystals' measured values and 50% above polycrystals', and one in ten was off by a factor of 2."}, "notes": ["The crystal is taken as perfectly ordered, and any mixing of its elements on one kind of site, as in a solid solution, would usually lower the conductivity, and greatly if their masses differ widely.", "The conductivity is a mean over directions, for the perfect lattice as it is at 0 K, whether or not that survives to this temperature.", "The force constants were fitted to the forces in 56 randomly displaced supercells, with Born charges found by perturbation theory with r²SCAN.", "The strongest bonds set the cubic forces' share, which says little of a loosely held atom.", "The carriers' medians are weighted by the heat that each mode carries, and that of the free path needn't be the product of the other two. These medians follow whichever modes still carry the heat, so more scattering can raise them.", "Branches are counted from the lowest at each wavevector.", "The phonons' mesh has 729 wavevectors, and a listed mode's share of the heat is that of all its equivalent wavevectors together. The modes nearest Γ also stand for the longer waves that the mesh misses, so their shares, and those of the lowest frequencies, depend on the mesh.", "Tunnelling between branches is in the conductivity, and is left out of the shares of the heat and of the medians.", "An element's sites are numbered in the order in which the structure lists them.", "Wavevectors q are in the reciprocal axes of the conventional cell.", "The remaining notes are on the crystal's structure and ground state.", "r²SCAN puts Cu's and Ag's filled d levels too high, so such a compound's gap is typically 0.6 to 1.1 eV too narrow, and can close."], "structure": {"cell": {"a": 10.072}, "sites": [["Cu", "4a", 0, 0, 0], ["Co", "16e", 0.6278, 0.6278, 0.6278], ["Al", "4c", 0.25, 0.25, 0.25], ["Se", "16e", 0.3876, 0.3876, 0.3876], ["Se", "16e", 0.8614, 0.8614, 0.8614]], "relaxed_in": "r²SCAN", "starting_structure": "a guess, made by putting other elements into a structure that a learned potential had relaxed, and scaling its cell"}, "values": {"conductivity_W_per_m_K": 5.4, "isotopically_pure_conductivity_W_per_m_K": 5.4, "conductivity_in_100_nm_grains_W_per_m_K": 3.2, "frequency_below_which_heat_is_carried_in_100_nm_grains_cm-1": {"50%": 62, "90%": 129}, "percent_of_heat_by_the_lowest_three_branches_in_100_nm_grains": 84, "lattice_thermal_diffusivity_mm2_per_s": 2.4, "isochoric_heat_capacity_MJ_per_m3_K": 2.22, "heat_carriers": {"median_free_path_nm": 50, "median_speed_km_per_s": 2.7, "median_lifetime_ps": 19, "percent_of_heat_capacity_that_carries_half_the_heat": 0.94}, "frequency_below_which_heat_is_carried_cm-1": {"50%": 49, "90%": 94}, "percent_of_heat_by_frequency_cm-1": {"0 to 20": 10, "20 to 40": 27, "40 to 60": 24, "60 to 80": 26, "80 to 100": 5, "100 to 120": 2, "120 to 140": 2, "over 140": 5}, "percent_of_heat_by_branch": {"1": 34, "2": 36, "3": 21, "4": 1, "5": 1, "6": 0, "7 to 42": 7}, "modes_that_carry_the_most_heat": [{"branch": 3, "at": "q = (1/9, 1/9, 1/9)", "equivalent_wavevectors": 8, "frequency_cm-1": 34, "speed_km_per_s": 5.2, "lifetime_ps": 36, "percent_of_heat": 6.0}, {"branch": 1, "at": "q = (1/9, 1/9, 1/9)", "equivalent_wavevectors": 8, "frequency_cm-1": 17, "speed_km_per_s": 2.7, "lifetime_ps": 110, "percent_of_heat": 4.8}, {"branch": 2, "at": "q = (1/9, 1/9, 1/9)", "equivalent_wavevectors": 8, "frequency_cm-1": 17, "speed_km_per_s": 2.7, "lifetime_ps": 110, "percent_of_heat": 4.8}, {"branch": 1, "at": "q = (2/9, 0, 0)", "equivalent_wavevectors": 6, "frequency_cm-1": 22, "speed_km_per_s": 3.0, "lifetime_ps": 110, "percent_of_heat": 4.3}, {"branch": 2, "at": "q = (2/9, 0, 0)", "equivalent_wavevectors": 6, "frequency_cm-1": 22, "speed_km_per_s": 3.0, "lifetime_ps": 110, "percent_of_heat": 4.3}, {"branch": 3, "at": "q = (1/3, 1/9, 1/9)", "equivalent_wavevectors": 24, "frequency_cm-1": 61, "speed_km_per_s": 4.6, "lifetime_ps": 9.8, "percent_of_heat": 2.8}, {"branch": 3, "at": "q = (2/9, 2/9, 0)", "equivalent_wavevectors": 12, "frequency_cm-1": 53, "speed_km_per_s": 4.8, "lifetime_ps": 16, "percent_of_heat": 2.6}, {"branch": 2, "at": "q = (1/3, 1/9, 1/9)", "equivalent_wavevectors": 24, "frequency_cm-1": 35, "speed_km_per_s": 2.7, "lifetime_ps": 25, "percent_of_heat": 2.5}], "heat_capacity_weighted_anharmonic_linewidth_percent_of_frequency": 1.8, "cubic_forces_at_classical_thermal_displacements_percent_of_harmonic": 21, "four_phonon_percent_of_heat_carrying_phonons_scattering": 8, "tunnelling_percent_of_conductivity": 4}, "ground_state": {"method": "r²SCAN", "program": "dft", "energy_above_hull_meV_per_atom": 16, "magnetic_order": "none"}, "notes_on_the_results": {"notes": ["The conductivity would be 8% higher without four-phonon scattering, and unchanged in the relaxation-time approximation.", "Our own correction for the longest sound waves, which phono3py's mesh samples poorly, gives 13% of the conductivity.", "The grains' walls are taken to scatter every phonon. The conductivity in grains includes 0.22 W/(m K) of tunnelling, which was calculated again with the walls' scattering added to the modes' widths.", "Tunnelling isn't calculated again for the mean values without four-phonon scattering and with one isotope of each element, but is held at 0.23 W/(m K).", "By the fitted force constants, the lowest optical mode at Γ is 111 cm⁻¹, with 64% of its kinetic energy on Cu and 32% on Se (17% on Se1 and 15% on Se2); and the lowest mode of the waves that double the cell, at L, is 61 cm⁻¹, moving the atoms mostly across the wavevector, with 68% of its kinetic energy on Se (37% on Se2 and 31% on Se1) and 24% on Co. A mode can be low because its atoms are heavy, so these shares needn't show which atom is held most loosely.", "A separate calculation of its harmonic spectrum, by frozen waves, found no imaginary mode at its own wavevectors."]}, "run_times": {"this_property": ["Drawing of randomly displaced supercells: 1 s on 4 vCPUs (AMD EPYC).", "r²SCAN single point, 60 runs: from 11 s (42 atoms, 9 k-points) to 89 s (70 atoms, 6 k-points) on 16 vCPUs, summing to 28 min.", "r²SCAN DFPT permittivity and Born charges with their ground state (14 atoms, 5×5×5 k-mesh, further k-points of its own for the field's response): 26 s on 16 vCPUs (AMD EPYC).", "phono3py and FourPhonon, phonon Boltzmann transport with three-phonon scattering and randomly sampled four-phonon processes, after a fit of force constants to given forces (14 atoms, 729 three-phonon q-points): 69 s on 16 vCPUs (Intel Xeon).", "Together these used 7.9 vCPU-hours."]}}